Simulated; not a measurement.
{"formula": "FrP15", "space_group": "P-1", "property": "relaxed structure and formation energy", "method": {"name": "r²SCAN+rVV10", "program": "dft", "known_error": "On layered crystals in our tests, it missed measured formation enthalpies by 0.08 eV per atom and volumes by 1.9% on average."}, "notes": ["The values with spin–orbit coupling rest on a further run, with no atom moved. All the others leave it out.", "The hull is built from a list of measured and predicted phases of these elements, in the same method. Most of those were relaxed by a learned potential and then loosely by DFT, which in a few left the potential's cell as it was.", "A label such as P1 counts that element's sites, in the structure's order.", "Our list of phases has no other structure of this formula, so none was compared.", "Nearly all the compounds of Fr from which the hull is built are copies of like elements' compounds, so a missing competing phase is likelier than usual.", "Francium has no stable isotope, so this crystal is radioactive.", "The gap in r²SCAN+rVV10 is typically 20 to 30% too narrow, by our tests."], "structure": {"cell": {"a": 7.292, "b": 9.218, "c": 12.967, "alpha": 88.81, "beta": 78.88, "gamma": 71.06}, "sites": [["Fr", "2i", 0.2227, 0.285, 0.4972], ["P", "2i", 0.0085, 0.0723, 0.7036], ["P", "2i", 0.0137, 0.1566, 0.0812], ["P", "2i", 0.0265, 0.6062, 0.864], ["P", "2i", 0.1053, 0.6037, 0.6952], ["P", "2i", 0.1165, 0.7307, 0.1825], ["P", "2i", 0.2005, 0.9163, 0.7967], ["P", "2i", 0.2558, 1.0019, 0.2897], ["P", "2i", 0.3054, 0.0391, 0.1176], ["P", "2i", 0.2975, 0.6172, 0.2973], ["P", "2i", 0.3127, 0.5165, 0.9182], ["P", "2i", 0.327, 0.7113, 0.6857], ["P", "2i", 0.3373, 0.8081, 0.0594], ["P", "2i", 0.3854, 0.2712, 0.8814], ["P", "2i", 0.4895, 0.765, 0.2904], ["P", "2i", 0.4773, 0.4065, 0.2037]], "relaxed_in": "r²SCAN+rVV10", "before_relaxation": {"source": "a guess, made by putting other elements into another crystal's structure, with its cell estimated from like compounds, by learned potentials and a fit to DFT's volumes", "space_group": "P-1", "cell": {"a": 7.591, "b": 9.526, "c": 12.834, "alpha": 88.82, "beta": 78.79, "gamma": 68.12}, "sites": [["Fr", "2i", 0.2253, 0.2841, 0.4951], ["P", "2i", 0.0115, 0.0672, 0.6974], ["P", "2i", 0.0175, 0.1581, 0.0881], ["P", "2i", 0.0357, 0.6087, 0.854], ["P", "2i", 0.1218, 0.606, 0.6847], ["P", "2i", 0.1273, 0.7385, 0.1862], ["P", "2i", 0.1938, 0.9093, 0.7942], ["P", "2i", 0.2424, 0.9982, 0.3026], ["P", "2i", 0.2991, 0.0364, 0.1296], ["P", "2i", 0.2992, 0.6216, 0.3037], ["P", "2i", 0.3122, 0.5149, 0.9119], ["P", "2i", 0.3306, 0.7083, 0.6802], ["P", "2i", 0.3415, 0.8109, 0.0664], ["P", "2i", 0.3907, 0.2751, 0.8708], ["P", "2i", 0.479, 0.7619, 0.3025], ["P", "2i", 0.4823, 0.4133, 0.2074]]}}, "values": {"formation_energy_eV_per_atom": -0.122, "energy_above_hull_meV_per_atom": 0, "band_gap_eV": 1.49, "gap_is_direct": false, "least_direct_gap_eV": 1.61, "density_g_per_cm3": 2.83, "volume_Å3_per_atom": 25.25, "magnetic_order": "none", "formation_energy_with_spin_orbit_eV_per_atom": -0.122, "band_gap_with_spin_orbit_eV": 1.49, "least_direct_gap_with_spin_orbit_eV": 1.61, "dimensions_of_bonding": 2, "is_polar": false, "nearest_neighbours_Å": {"P–P": 2.14, "Fr–P": 3.67}, "neighbours": {"Fr": "8 P at 3.67 to 4.07 Å [1 more P at 4.20 Å]", "P1 and P11": "3 P at 2.14 to 2.23 Å and 1 Fr at 3.67 to 3.69 Å", "P2, P3, P6, P8, P10 and P13": "3 P at 2.15 to 2.25 Å", "P4": "2 P at 2.14 and 2.15 Å (98° apart) and 2 Fr at 3.69 and 3.71 Å", "P5, P12 and P15": "3 P at 2.19 to 2.31 Å", "P7 and P14": "3 P at 2.23 to 2.29 Å and 1 Fr at 3.71 Å", "P9": "3 P (1 at 2.19, 1 at 2.20 and 1 at 2.24 Å) and 2 Fr at 4.03 and 4.07 Å"}, "lowest_mixture_of_other_formulas": [{"formula": "FrP7", "space_group": "Pbcm", "share_of_atoms": 0.5, "formation_energy_eV_per_atom": -0.242, "structure_is_by_analogy": true}, {"formula": "P", "share_of_atoms": 0.5}], "energy_above_that_mixture_meV_per_atom": -1}, "notes_on_the_results": {"notes": ["DFT reaches this structure both by itself and after a learned potential has taken the relaxation's first steps. No distortion of lower symmetry was looked for, except any that an order of spins or orbitals brings, so the crystal may be unstable against one.", "The strongest bonds, judged by their lengths, form layers, and the shortest contact between those is P–P at 3.35 Å.", "The formation energy is relative to bcc Fr (a calculated form, as the solid has never been made) and black P (measured enthalpies usually start from red P or else from white P, which lies higher).", "The relaxed crystal is itself among the listed phases, one built by analogy with a form of RbP₁₅.", "No moments survive from a start with parallel spins.", "The band gap is indirect, from a point near k = (0, 0.25, −0.14) to the zone-boundary point k = (0.5, 0.5, 0.5). The least direct gap lies at the zone-boundary point k = (0.5, 0.5, 0.5). Here k is in the reciprocal axes of the conventional cell."]}, "run_times": {"relaxation_and_ground_state": ["The learned potential PET-MAD, first guess at the structure, which DFT may not use (32 atoms): 11 s on 4 vCPUs (AMD EPYC).", "r²SCAN+rVV10 single point, 3 runs (32 atoms, 12 k-points): from 27 s to 97 s (spin-polarised) on 16 vCPUs (Intel Xeon), summing to 2.9 min.", "r²SCAN+rVV10 relaxation, 4 runs (32 atoms): from 88 s (60 k-points, 2 steps) to 11 min (12 k-points, 22 steps) on 16 vCPUs (Intel Xeon), summing to 20 min.", "r²SCAN+rVV10 single point with band energies, 3 runs (32 atoms, 12 k-points): from 38 s (bands at 15 k-points) to 77 s (bands at 46 k-points) on 16 vCPUs (Intel Xeon), summing to 2.9 min.", "r²SCAN+rVV10+SOC single point with band energies (32 atoms, 12 k-points, bands at 14 k-points): 4.1 min on 16 vCPUs (Intel Xeon).", "Together these used 7.9 vCPU-hours."]}}